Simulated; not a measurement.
{"formula": "Fr2PdAs2", "space_group": "Cmcm", "property": "orbital make-up of the electronic states", "method": {"name": "r²SCAN+rVV10, with Löwdin's projections of the states", "program": "our DFT code", "known_error": "In our tests on 61 crystals, our DFT code and VASP agreed within 0.05 eV on a centre and 1 point on a share nine times in ten, but another choice of orbitals often changes a share by 10 to 60% of itself, and typically moves a centre by 0.1 eV, or by 0.3 for an early metal's d and 0.7 for a metal's p."}, "notes": ["Our DFT code projects the states on free atoms' orbitals, made orthogonal by Löwdin's method, and our own script averages over energy, so counts and shares are approximate.", "A shell's centre is the mean energy of the middle 80% of its filled states, over all its element's atoms, and its marks are the means around their 10% and 90% points. Its count includes its share of the bonds, so a formally empty shell has one too.", "Energies are from the valence-band top, and states are counted down to −12 eV, or −17 for As 4s and As 4p. A shell may have gaps between its marks, so its centre is a mean and needn't be a level. Weight in a distant band can pull a mark far out, and the centre too.", "The shares of the highest filled and the lowest empty state are means over any states that are degenerate with them. Those within 0.3 eV can differ, since a flatter band nearby can outweigh that state.", "The rest of the states lies in shells that aren't named, such as most elements' outer s, or in no orbital, as between the atoms. Most metals' empty p shells aren't projected on, so their neighbours' counts and shares take in part of that weight.", "The values leave out spin–orbit coupling.", "The remaining notes are on the crystal's structure and ground state.", "Nearly all the compounds of Fr from which the hull is built are copies of like elements' compounds, so a missing competing phase is likelier than usual."], "caution": "The crystal's structure or ground state is in some doubt; see the notes after the results.", "values": {"filled_shells": {"Pd 4d": {"electrons_per_atom": 9.3, "centre_eV": -2.25, "lower_mark_eV": -3.9, "upper_mark_eV": -0.8}, "As 4s": {"electrons_per_atom": 1.7, "centre_eV": -10.3, "lower_mark_eV": -12.5, "upper_mark_eV": -6.0}, "As 4p": {"electrons_per_atom": 3.9, "centre_eV": -2.21, "lower_mark_eV": -5.7, "upper_mark_eV": -0.3}}, "shares_within_0.3_eV_of_the_valence_band_top_percent": {"As 4p": 54, "Pd 4d": 36, "the rest": 10}, "shares_within_0.3_eV_of_the_conduction_band_bottom_percent": {"As 4p": 62, "Pd 4d": 8, "As 4s": 2, "the rest": 28}, "shares_of_the_highest_filled_state_percent": {"As 4p": 81, "Pd 4d": 13, "the rest": 7}, "shares_of_the_lowest_empty_state_percent": {"As 4p": 62, "Pd 4d": 8, "the rest": 30}}, "structure": {"cell": {"a": 7.156, "b": 15.13, "c": 6.403}, "sites": [["Fr", "4c", 0, 0.2096, 0.25], ["Fr", "4c", 0, 0.5899, 0.25], ["Pd", "4a", 0, 0, 0], ["As", "8g", 0.1678, 0.9002, 0.25]], "relaxed_in": "r²SCAN+rVV10", "starting_structure": "a guess, made by putting other elements into another crystal's structure, with its cell estimated from like compounds, by learned potentials and a fit to DFT's volumes"}, "ground_state": {"method": "r²SCAN+rVV10", "program": "our DFT code", "energy_above_hull_meV_per_atom": 0, "magnetic_order": "none"}, "notes_on_the_results": {"notes": ["The remaining notes are on the crystal's structure and ground state.", "At its size, the gap in r²SCAN+rVV10 is typically 20 to 40% too narrow, by our tests, and can be under half the real one."]}, "run_times": {"this_property": ["Our DFT code, r²SCAN+rVV10 single point with density of states (10 atoms, 4×4×4 k-mesh, 9×9×9 k-mesh for the density of states): 42 s on 16 vCPUs (Intel Xeon)."]}}